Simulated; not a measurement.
{"formula": "Zn3V2O8", "space_group": "C2/c", "property": "infrared spectrum", "method": {"name": "r²SCAN, from the harmonic vibrations at Γ and the Born charges", "program": "dft", "known_error": "In our tests of r²SCAN on 200 measured infrared and Raman lines of 41 crystals, half of the frequencies were within 1.6% and nine in ten within 7%, soft ones worst, but no intensity was compared with a measurement."}, "notes": ["By symmetry, the optical modes are 19Ag + 20Bg, seen in Raman spectra alone; and 18Au + 18Bu, seen in infrared spectra alone.", "Only a few kinds of bond are examined in naming a mode's motion, so it may also stretch others.", "The lines are at their harmonic, transverse frequencies. Stability away from Γ wasn't calculated. Intensities are areas, averaged over directions and for a mole of the formula as it's written. A relative one has the largest as 100, and is null where symmetry forbids the line. Brackets give the direction of the field that is absorbed. Only the main shares of the kinetic energy are given.", "The remaining notes are on the crystal's structure and ground state.", "In our tests on thirteen oxides of pentavalent V, the gap in r²SCAN was from 13% narrower than the measured one to 30% wider, and more often wider."], "caution": "Some of these results are doubtful; see the notes after them.", "values": {"infrared_active_lines": 36, "strongest_line_cm-1": 731, "its_intensity_km_per_mol": 2502, "total_intensity_km_per_mol": 9876, "highest_polar_longitudinal_frequency_cm-1": 987, "lines": [{"frequency_cm-1": 63, "symmetry": "Bg", "relative_intensity": null, "raman_active": true, "kinetic_energy": "Zn 41%, O 32%, V 27%"}, {"frequency_cm-1": 79, "symmetry": "Ag", "relative_intensity": null, "raman_active": true, "kinetic_energy": "Zn 45%, O 29%, V 25%"}, {"frequency_cm-1": 88, "symmetry": "Au (∥ b)", "relative_intensity": 1, "raman_active": false, "kinetic_energy": "Zn 62%, O 27%"}, {"frequency_cm-1": 97, "symmetry": "Ag", "relative_intensity": null, "raman_active": true, "kinetic_energy": "Zn 76%"}, {"frequency_cm-1": 99, "symmetry": "Bu (⊥ b)", "relative_intensity": 2, "raman_active": false, "kinetic_energy": "Zn 56%, O 34%"}, {"frequency_cm-1": 103, "symmetry": "Bu (⊥ b)", "relative_intensity": 2, "raman_active": false, "kinetic_energy": "Zn 84%"}, {"frequency_cm-1": 113, "symmetry": "Bg", "relative_intensity": null, "raman_active": true, "kinetic_energy": "Zn 87%"}, {"frequency_cm-1": 113, "symmetry": "Bg", "relative_intensity": null, "raman_active": true, "kinetic_energy": "Zn 87%"}, {"frequency_cm-1": 116, "symmetry": "Bu (⊥ b)", "relative_intensity": 0, "raman_active": false, "kinetic_energy": "Zn 68%, O 29%"}, {"frequency_cm-1": 117, "symmetry": "Au (∥ b)", "relative_intensity": 0, "raman_active": false, "kinetic_energy": "Zn 50%, O 29%, V 21%"}, {"frequency_cm-1": 118, "symmetry": "Bg", "relative_intensity": null, "raman_active": true, "kinetic_energy": "Zn 69%, O 21%"}, {"frequency_cm-1": 131, "symmetry": "Au (∥ b)", "relative_intensity": 0, "raman_active": false, "kinetic_energy": "Zn 51%, V 29%, O 20%"}, {"frequency_cm-1": 135, "symmetry": "Ag", "relative_intensity": null, "raman_active": true, "kinetic_energy": "Zn 69%, O 26%"}, {"frequency_cm-1": 145, "symmetry": "Ag", "relative_intensity": null, "raman_active": true, "kinetic_energy": "O 50%, Zn 39%"}, {"frequency_cm-1": 158, "symmetry": "Au (∥ b)", "relative_intensity": 7, "raman_active": false, "kinetic_energy": "O 57%, V 24%, Zn 19%"}, {"frequency_cm-1": 163, "symmetry": "Bg", "relative_intensity": null, "raman_active": true, "kinetic_energy": "O 71%, Zn 20%"}, {"frequency_cm-1": 170, "symmetry": "Ag", "relative_intensity": null, "raman_active": true, "kinetic_energy": "Zn 54%, V 25%, O 21%"}, {"frequency_cm-1": 176, "symmetry": "Au (∥ b)", "relative_intensity": 4, "raman_active": false, "kinetic_energy": "Zn 48%, O 47%"}, {"frequency_cm-1": 177, "symmetry": "Bu (⊥ b)", "relative_intensity": 2, "raman_active": false, "kinetic_energy": "O 59%, V 29%"}, {"frequency_cm-1": 185, "symmetry": "Ag", "relative_intensity": null, "raman_active": true, "kinetic_energy": "O 87%", "motion": "turns VO₄ groups"}, {"frequency_cm-1": 186, "symmetry": "Bg", "relative_intensity": null, "raman_active": true, "kinetic_energy": "O 52%, Zn 27%, V 21%"}, {"frequency_cm-1": 186, "symmetry": "Bu (⊥ b)", "relative_intensity": 3, "raman_active": false, "kinetic_energy": "Zn 49%, O 48%"}, {"frequency_cm-1": 196, "symmetry": "Bu (⊥ b)", "relative_intensity": 18, "raman_active": false, "kinetic_energy": "O 48%, Zn 37%"}, {"frequency_cm-1": 213, "symmetry": "Au (∥ b)", "relative_intensity": 0, "raman_active": false, "kinetic_energy": "Zn 48%, O 45%"}, {"frequency_cm-1": 214, "symmetry": "Ag", "relative_intensity": null, "raman_active": true, "kinetic_energy": "O 70%, Zn 17%"}, {"frequency_cm-1": 215, "symmetry": "Bg", "relative_intensity": null, "raman_active": true, "kinetic_energy": "O 48%, Zn 26%, V 26%"}, {"frequency_cm-1": 224, "symmetry": "Ag", "relative_intensity": null, "raman_active": true, "kinetic_energy": "O 53%, Zn 25%, V 21%"}, {"frequency_cm-1": 229, "symmetry": "Bg", "relative_intensity": null, "raman_active": true, "kinetic_energy": "O 75%, Zn 17%", "motion": "turns VO₄ groups"}, {"frequency_cm-1": 232, "symmetry": "Au (∥ b)", "relative_intensity": 2, "raman_active": false, "kinetic_energy": "O 90%", "motion": "turns VO₄ groups"}, {"frequency_cm-1": 253, "symmetry": "Bg", "relative_intensity": null, "raman_active": true, "kinetic_energy": "Zn 44%, O 38%, V 18%"}, {"frequency_cm-1": 258, "symmetry": "Bu (⊥ b)", "relative_intensity": 7, "raman_active": false, "kinetic_energy": "O 72%, Zn 22%"}, {"frequency_cm-1": 265, "symmetry": "Au (∥ b)", "relative_intensity": 2, "raman_active": false, "kinetic_energy": "O 66%, V 23%"}, {"frequency_cm-1": 273, "symmetry": "Bu (⊥ b)", "relative_intensity": 2, "raman_active": false, "kinetic_energy": "O 84%"}, {"frequency_cm-1": 275, "symmetry": "Bg", "relative_intensity": null, "raman_active": true, "kinetic_energy": "O 75%, Zn 21%"}, {"frequency_cm-1": 278, "symmetry": "Ag", "relative_intensity": null, "raman_active": true, "kinetic_energy": "O 55%, Zn 31%"}, {"frequency_cm-1": 298, "symmetry": "Bu (⊥ b)", "relative_intensity": 5, "raman_active": false, "kinetic_energy": "O 45%, V 33%, Zn 22%"}, {"frequency_cm-1": 301, "symmetry": "Bg", "relative_intensity": null, "raman_active": true, "kinetic_energy": "O 48%, V 31%, Zn 20%"}, {"frequency_cm-1": 312, "symmetry": "Au (∥ b)", "relative_intensity": 0, "raman_active": false, "kinetic_energy": "O 64%, V 19%, Zn 17%"}, {"frequency_cm-1": 318, "symmetry": "Ag", "relative_intensity": null, "raman_active": true, "kinetic_energy": "O 57%, V 25%, Zn 18%", "motion": "stretches Zn–O"}, {"frequency_cm-1": 328, "symmetry": "Bu (⊥ b)", "relative_intensity": 2, "raman_active": false, "kinetic_energy": "O 78%"}, {"frequency_cm-1": 333, "symmetry": "Bg", "relative_intensity": null, "raman_active": true, "kinetic_energy": "O 74%, V 16%", "motion": "bends VO₄ groups"}, {"frequency_cm-1": 341, "symmetry": "Au (∥ b)", "relative_intensity": 0, "raman_active": false, "kinetic_energy": "O 83%", "motion": "bends VO₄ groups"}, {"frequency_cm-1": 351, "symmetry": "Ag", "relative_intensity": null, "raman_active": true, "kinetic_energy": "O 90%", "motion": "bends VO₄ groups"}, {"frequency_cm-1": 354, "symmetry": "Bg", "relative_intensity": null, "raman_active": true, "kinetic_energy": "O 73%, V 21%", "motion": "bends VO₄ groups"}, {"frequency_cm-1": 364, "symmetry": "Ag", "relative_intensity": null, "raman_active": true, "kinetic_energy": "O 70%, V 27%", "motion": "bends VO₄ groups"}, {"frequency_cm-1": 390, "symmetry": "Au (∥ b)", "relative_intensity": 5, "raman_active": false, "kinetic_energy": "O 83%", "motion": "bends VO₄ groups"}, {"frequency_cm-1": 400, "symmetry": "Bu (⊥ b)", "relative_intensity": 6, "raman_active": false, "kinetic_energy": "O 74%", "motion": "bends VO₄ groups"}, {"frequency_cm-1": 411, "symmetry": "Bu (⊥ b)", "relative_intensity": 0, "raman_active": false, "kinetic_energy": "O 83%", "motion": "bends VO₄ groups"}, {"frequency_cm-1": 425, "symmetry": "Au (∥ b)", "relative_intensity": 2, "raman_active": false, "kinetic_energy": "O 81%", "motion": "stretches Zn–O"}, {"frequency_cm-1": 440, "symmetry": "Bg", "relative_intensity": null, "raman_active": true, "kinetic_energy": "O 88%", "motion": "bends VO₄ groups"}, {"frequency_cm-1": 442, "symmetry": "Ag", "relative_intensity": null, "raman_active": true, "kinetic_energy": "O 88%", "motion": "bends VO₄ groups"}, {"frequency_cm-1": 451, "symmetry": "Bg", "relative_intensity": null, "raman_active": true, "kinetic_energy": "O 82%", "motion": "bends VO₄ groups"}, {"frequency_cm-1": 452, "symmetry": "Bu (⊥ b)", "relative_intensity": 0, "raman_active": false, "kinetic_energy": "O 90%", "motion": "bends VO₄ groups"}, {"frequency_cm-1": 452, "symmetry": "Ag", "relative_intensity": null, "raman_active": true, "kinetic_energy": "O 86%", "motion": "bends VO₄ groups"}, {"frequency_cm-1": 467, "symmetry": "Au (∥ b)", "relative_intensity": 0, "raman_active": false, "kinetic_energy": "O 86%", "motion": "bends VO₄ groups"}, {"frequency_cm-1": 506, "symmetry": "Bg", "relative_intensity": null, "raman_active": true, "kinetic_energy": "O 91%", "motion": "bends VO₄ groups"}, {"frequency_cm-1": 512, "symmetry": "Bu (⊥ b)", "relative_intensity": 4, "raman_active": false, "kinetic_energy": "O 94%", "motion": "bends VO₄ groups"}, {"frequency_cm-1": 523, "symmetry": "Ag", "relative_intensity": null, "raman_active": true, "kinetic_energy": "O 92%", "motion": "bends VO₄ groups"}, {"frequency_cm-1": 533, "symmetry": "Au (∥ b)", "relative_intensity": 11, "raman_active": false, "kinetic_energy": "O 93%", "motion": "bends VO₄ groups"}, {"frequency_cm-1": 716, "symmetry": "Au (∥ b)", "relative_intensity": 9, "raman_active": false, "kinetic_energy": "O 61%, V 39%", "motion": "stretches V–O antisymmetrically"}, {"frequency_cm-1": 731, "symmetry": "Bu (⊥ b)", "relative_intensity": 100, "raman_active": false, "kinetic_energy": "O 66%, V 33%", "motion": "stretches V–O antisymmetrically"}, {"frequency_cm-1": 734, "symmetry": "Bg", "relative_intensity": null, "raman_active": true, "kinetic_energy": "O 69%, V 31%", "motion": "stretches V–O antisymmetrically"}, {"frequency_cm-1": 750, "symmetry": "Bu (⊥ b)", "relative_intensity": 95, "raman_active": false, "kinetic_energy": "O 62%, V 38%", "motion": "stretches V–O antisymmetrically"}, {"frequency_cm-1": 755, "symmetry": "Ag", "relative_intensity": null, "raman_active": true, "kinetic_energy": "O 70%, V 30%", "motion": "stretches V–O antisymmetrically"}, {"frequency_cm-1": 766, "symmetry": "Au (∥ b)", "relative_intensity": 2, "raman_active": false, "kinetic_energy": "O 69%, V 31%", "motion": "stretches V–O antisymmetrically"}, {"frequency_cm-1": 781, "symmetry": "Bu (⊥ b)", "relative_intensity": 6, "raman_active": false, "kinetic_energy": "O 84%, V 16%", "motion": "stretches V–O"}, {"frequency_cm-1": 807, "symmetry": "Au (∥ b)", "relative_intensity": 39, "raman_active": false, "kinetic_energy": "O 86%", "motion": "stretches V–O"}, {"frequency_cm-1": 812, "symmetry": "Ag", "relative_intensity": null, "raman_active": true, "kinetic_energy": "O 74%, V 26%", "motion": "stretches V–O antisymmetrically"}, {"frequency_cm-1": 842, "symmetry": "Bg", "relative_intensity": null, "raman_active": true, "kinetic_energy": "O 85%", "motion": "stretches V–O"}, {"frequency_cm-1": 859, "symmetry": "Ag", "relative_intensity": null, "raman_active": true, "kinetic_energy": "O 90%", "motion": "stretches V–O"}, {"frequency_cm-1": 913, "symmetry": "Bg", "relative_intensity": null, "raman_active": true, "kinetic_energy": "O 76%, V 23%", "motion": "stretches V–O antisymmetrically"}, {"frequency_cm-1": 920, "symmetry": "Bu (⊥ b)", "relative_intensity": 13, "raman_active": false, "kinetic_energy": "O 81%, V 19%", "motion": "stretches V–O"}, {"frequency_cm-1": 924, "symmetry": "Au (∥ b)", "relative_intensity": 39, "raman_active": false, "kinetic_energy": "O 83%, V 17%", "motion": "stretches V–O"}, {"frequency_cm-1": 925, "symmetry": "Bg", "relative_intensity": null, "raman_active": true, "kinetic_energy": "O 77%, V 23%", "motion": "stretches V–O"}, {"frequency_cm-1": 927, "symmetry": "Ag", "relative_intensity": null, "raman_active": true, "kinetic_energy": "O 79%, V 21%", "motion": "stretches V–O"}]}, "structure": {"cell": {"a": 9.795, "b": 6.858, "c": 10.111, "beta": 110.41}, "sites": [["Zn", "4e", 0, 0.2158, 0.25], ["Zn", "8f", 0.1394, 0.4203, 0.9723], ["V", "8f", 0.1678, 0.1642, 0.6861], ["O", "8f", 0.0716, 0.0396, 0.1409], ["O", "8f", 0.0716, 0.3624, 0.5939], ["O", "8f", 0.2056, 0.1959, 0.8647], ["O", "8f", 0.1719, 0.3669, 0.3525]], "relaxed_in": "r²SCAN", "starting_structure": "a guess, made by putting other elements into another crystal's structure, and relaxing or resizing it with learned potentials"}, "ground_state": {"method": "r²SCAN", "program": "dft", "energy_above_hull_meV_per_atom": 3, "magnetic_order": "none"}, "notes_on_the_results": {"notes": ["The second strongest line, at 750 cm⁻¹, is 95% as strong as the strongest, so a small error could make them change places.", "The Born charges, as means over directions and each element's atoms, are 2.51 for Zn, 3.75 for V and −1.88 for O. A line's dipole needn't follow from the mean Born charges, since their principal values run from 1.50 to 2.96 for Zn and from −3.86 to −0.72 for O.", "The remaining notes are on the crystal's structure and ground state.", "The crystal's relaxation moved far from the starting structure."]}, "run_times": {"this_property": ["r²SCAN DFPT Γ-point phonons, permittivity and Born charges with their ground state (26 atoms, 30 k-points, further k-points of its own for the field's response): 46 s on 16 vCPUs (AMD EPYC)."]}}